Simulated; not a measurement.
{"series": "Whole layers on bare TiN(100)", "what_changes": "the metal", "about": "These values are gathered from the members' own records, and the series may have further members that aren't given here. A pair of members is compared in the methods that have both. The methods disagree on it if two put it in opposite orders, each by more than any stated margin, and it's otherwise too close to tell if one is within that margin. Signs are counted likewise. A percentage is null where the mean size is within the margin. Agreement between methods doesn't show that they're right.", "quantities": [{"quantity": "layer 1's energy per atom over the bulk metal, in eV", "methods_and_checks": ["Slab DFT in our DFT code, on pseudomorphic layers in the face's smallest cell, whose stacking r²SCAN+rVV10 chose and each method relaxed (VASP's values are single points). A negative first layer wets. This method missed our own mark against measurements. In r²SCAN+rVV10 the first layer's sign gave the observed growth in 29 of 35 pairs, and wrongly said 'wets' in 1 and 'does not wet' in 5, while guessing that metals alone are wetted gets 29. Most of the latter misses are cobalt's. Real growth needn't be in equilibrium, and no nitride or carbide was among those pairs. On twelve of their own faces, metals' layers, which should be zero, were within 0.04 eV of it (about 1% of their cohesive energies). The smallest cell can hold a layer that isn't stable. "], "members": [{"member": "Ag", "r²SCAN+rVV10": 0.65, "PBEsol": 0.68, "rev-vdW-DF2": 0.55, "RPBE": 0.48}, {"member": "Al", "r²SCAN+rVV10": 0.2, "PBEsol": 0.17, "rev-vdW-DF2": 0.09, "RPBE": 0.34}, {"member": "Au", "note": "Its own record lists doubts.", "r²SCAN+rVV10": 0.45, "PBEsol": 0.59, "rev-vdW-DF2": 0.34, "RPBE": 0.23}, {"member": "Co", "note": "Its own record lists doubts.", "r²SCAN+rVV10": 1.36, "PBEsol": 1.56, "rev-vdW-DF2": 1.43, "RPBE": 1.42}, {"member": "Cu", "r²SCAN+rVV10": 1.1, "PBEsol": 1.07, "rev-vdW-DF2": 0.94, "RPBE": 0.95}, {"member": "Fe", "r²SCAN+rVV10": 1.26, "PBEsol": 1.47, "rev-vdW-DF2": 1.34, "RPBE": 1.3}, {"member": "Hf", "r²SCAN+rVV10": 0.18, "PBEsol": 0.16, "rev-vdW-DF2": 0.17, "RPBE": 0.4}, {"member": "Ir", "r²SCAN+rVV10": 1.64, "PBEsol": 1.71, "rev-vdW-DF2": 1.56, "RPBE": 1.55}, {"member": "Mg", "r²SCAN+rVV10": -0.03, "PBEsol": -0.02, "rev-vdW-DF2": -0.06, "RPBE": 0.19}, {"member": "Mo", "r²SCAN+rVV10": 1.73, "PBEsol": 1.68, "rev-vdW-DF2": 1.6, "RPBE": 1.66}, {"member": "Nb", "note": "Its own record lists doubts.", "r²SCAN+rVV10": 0.7, "PBEsol": 0.73, "rev-vdW-DF2": 0.69, "RPBE": 0.8}, {"member": "Ni", "note": "Its own record lists doubts.", "r²SCAN+rVV10": 1.17, "PBEsol": 1.17, "rev-vdW-DF2": 1.05, "RPBE": 1.07}, {"member": "Os", "r²SCAN+rVV10": 2.41, "PBEsol": 2.42, "rev-vdW-DF2": 2.26, "RPBE": 2.27}, {"member": "Pd", "note": "Its own record lists doubts.", "r²SCAN+rVV10": 0.75, "PBEsol": 0.75, "rev-vdW-DF2": 0.65, "RPBE": 0.62}, {"member": "Pt", "note": "Its own record lists doubts.", "r²SCAN+rVV10": 0.8, "PBEsol": 1.11, "rev-vdW-DF2": 0.76, "RPBE": 0.59}, {"member": "Rh", "r²SCAN+rVV10": 1.06, "PBEsol": 1.14, "rev-vdW-DF2": 1.02, "RPBE": 0.98}, {"member": "Ru", "r²SCAN+rVV10": 1.67, "PBEsol": 1.75, "rev-vdW-DF2": 1.62, "RPBE": 1.58}, {"member": "Ta", "r²SCAN+rVV10": 0.95, "PBEsol": 0.93, "rev-vdW-DF2": 0.88, "RPBE": 1.01}, {"member": "Ti", "r²SCAN+rVV10": 0.08, "PBEsol": 0.15, "rev-vdW-DF2": 0.15, "RPBE": 0.29}, {"member": "V", "note": "Its own record lists doubts.", "r²SCAN+rVV10": 0.87, "PBEsol": 1.16, "rev-vdW-DF2": 1.12, "RPBE": 1.13}, {"member": "W", "r²SCAN+rVV10": 2.2, "PBEsol": 2.07, "rev-vdW-DF2": 1.98, "RPBE": 2.07}, {"member": "Zn", "note": "Its own record lists doubts.", "r²SCAN+rVV10": 0.53, "PBEsol": 0.54, "rev-vdW-DF2": 0.38, "RPBE": 0.44}, {"member": "Zr", "r²SCAN+rVV10": -0.07, "PBEsol": -0.07, "rev-vdW-DF2": -0.05, "RPBE": 0.17}], "agreement": {"margin": 0.04, "PBEsol against r²SCAN+rVV10": {"on_each_member's_sign": {"agree": 22, "disagree": 0, "too_close_to_tell": 1}, "on_each_pair's_order": {"agree": 235, "disagree": 5, "too_close_to_tell": 13}, "mean_difference": 0.0548, "mean_absolute_difference_as_percent_of_the_mean_size": 8.3, "mean_absolute_difference_in_changes_between_members_as_percent_of_their_mean_size": 15.0}, "rev-vdW-DF2 against r²SCAN+rVV10": {"on_each_member's_sign": {"agree": 22, "disagree": 0, "too_close_to_tell": 1}, "on_each_pair's_order": {"agree": 238, "disagree": 5, "too_close_to_tell": 10}, "mean_difference": -0.0517, "mean_absolute_difference_as_percent_of_the_mean_size": 9.9, "mean_absolute_difference_in_changes_between_members_as_percent_of_their_mean_size": 14.2}, "RPBE against r²SCAN+rVV10": {"on_each_member's_sign": {"agree": 21, "disagree": 1, "too_close_to_tell": 1}, "on_each_pair's_order": {"agree": 234, "disagree": 10, "too_close_to_tell": 9}, "mean_difference": -0.00522, "mean_absolute_difference_as_percent_of_the_mean_size": 14.7, "mean_absolute_difference_in_changes_between_members_as_percent_of_their_mean_size": 22.9}}}, {"quantity": "layer 2's energy per atom over the bulk metal, in eV", "methods_and_checks": ["Slab DFT in our DFT code, on pseudomorphic layers in the face's smallest cell, whose stacking r²SCAN+rVV10 chose and each method relaxed (VASP's values are single points). A negative first layer wets. This method missed our own mark against measurements. In r²SCAN+rVV10 the first layer's sign gave the observed growth in 29 of 35 pairs, and wrongly said 'wets' in 1 and 'does not wet' in 5, while guessing that metals alone are wetted gets 29. Most of the latter misses are cobalt's. Real growth needn't be in equilibrium, and no nitride or carbide was among those pairs. On twelve of their own faces, metals' layers, which should be zero, were within 0.04 eV of it (about 1% of their cohesive energies). The smallest cell can hold a layer that isn't stable. "], "members": [{"member": "Ag", "r²SCAN+rVV10": -0.03, "PBEsol": -0.06, "rev-vdW-DF2": -0.03, "RPBE": 0.01}, {"member": "Al", "r²SCAN+rVV10": 0.07, "PBEsol": 0.09, "rev-vdW-DF2": 0.11, "RPBE": 0.12}, {"member": "Au", "note": "Its own record lists doubts.", "r²SCAN+rVV10": 0.28, "PBEsol": 0.18, "rev-vdW-DF2": 0.26, "RPBE": 0.22}, {"member": "Co", "note": "Its own record lists doubts.", "r²SCAN+rVV10": -0.43, "PBEsol": -0.25, "rev-vdW-DF2": -0.28, "RPBE": -0.33}, {"member": "Cu", "r²SCAN+rVV10": -0.25, "PBEsol": -0.24, "rev-vdW-DF2": -0.22, "RPBE": -0.18}, {"member": "Fe", "r²SCAN+rVV10": -0.51, "PBEsol": -0.5, "rev-vdW-DF2": -0.51, "RPBE": -0.49}, {"member": "Hf", "r²SCAN+rVV10": 0.01, "PBEsol": -0.01, "rev-vdW-DF2": 0.0, "RPBE": 0.05}, {"member": "Ir", "r²SCAN+rVV10": 0.52, "PBEsol": 0.4, "rev-vdW-DF2": 0.36, "RPBE": 0.31}, {"member": "Mg", "r²SCAN+rVV10": 0.07, "PBEsol": 0.07, "rev-vdW-DF2": 0.07, "RPBE": 0.08}, {"member": "Mo", "r²SCAN+rVV10": -0.22, "PBEsol": -0.26, "rev-vdW-DF2": -0.21, "RPBE": -0.15}, {"member": "Nb", "note": "Its own record lists doubts.", "r²SCAN+rVV10": 0.2, "PBEsol": 0.21, "rev-vdW-DF2": 0.18, "RPBE": 0.14}, {"member": "Ni", "note": "Its own record lists doubts.", "r²SCAN+rVV10": -0.01, "PBEsol": 0.01, "rev-vdW-DF2": -0.02, "RPBE": -0.04}, {"member": "Os", "r²SCAN+rVV10": -0.12, "PBEsol": -0.09, "rev-vdW-DF2": -0.09, "RPBE": -0.16}, {"member": "Pd", "note": "Its own record lists doubts.", "r²SCAN+rVV10": -0.11, "PBEsol": -0.1, "rev-vdW-DF2": -0.12, "RPBE": -0.17}, {"member": "Pt", "note": "Its own record lists doubts.", "r²SCAN+rVV10": 0.3, "PBEsol": 0.0, "rev-vdW-DF2": 0.2, "RPBE": 0.31}, {"member": "Rh", "r²SCAN+rVV10": 0.21, "PBEsol": 0.39, "rev-vdW-DF2": 0.34, "RPBE": 0.24}, {"member": "Ru", "r²SCAN+rVV10": 0.03, "PBEsol": 0.08, "rev-vdW-DF2": 0.07, "RPBE": 0.0}, {"member": "Ta", "r²SCAN+rVV10": 0.13, "PBEsol": 0.11, "rev-vdW-DF2": 0.09, "RPBE": 0.06}, {"member": "Ti", "r²SCAN+rVV10": -0.2, "PBEsol": -0.21, "rev-vdW-DF2": -0.22, "RPBE": -0.22}, {"member": "V", "note": "Its own record lists doubts.", "r²SCAN+rVV10": -0.28, "PBEsol": -0.52, "rev-vdW-DF2": -0.5, "RPBE": -0.38}, {"member": "W", "r²SCAN+rVV10": -0.02, "PBEsol": -0.08, "rev-vdW-DF2": -0.04, "RPBE": 0.04}, {"member": "Zn", "note": "Its own record lists doubts.", "r²SCAN+rVV10": 0.05, "PBEsol": 0.06, "rev-vdW-DF2": 0.11, "RPBE": 0.12}, {"member": "Zr", "r²SCAN+rVV10": 0.12, "PBEsol": 0.08, "rev-vdW-DF2": 0.07, "RPBE": 0.1}], "agreement": {"margin": 0.04, "PBEsol against r²SCAN+rVV10": {"on_each_member's_sign": {"agree": 17, "disagree": 0, "too_close_to_tell": 6}, "on_each_pair's_order": {"agree": 201, "disagree": 10, "too_close_to_tell": 42}, "mean_difference": -0.0196, "mean_absolute_difference_as_percent_of_the_mean_size": 36.2, "mean_absolute_difference_in_changes_between_members_as_percent_of_their_mean_size": 39.1}, "rev-vdW-DF2 against r²SCAN+rVV10": {"on_each_member's_sign": {"agree": 18, "disagree": 0, "too_close_to_tell": 5}, "on_each_pair's_order": {"agree": 216, "disagree": 3, "too_close_to_tell": 34}, "mean_difference": -0.00826, "mean_absolute_difference_as_percent_of_the_mean_size": 28.1, "mean_absolute_difference_in_changes_between_members_as_percent_of_their_mean_size": 30.1}, "RPBE against r²SCAN+rVV10": {"on_each_member's_sign": {"agree": 18, "disagree": 0, "too_close_to_tell": 5}, "on_each_pair's_order": {"agree": 208, "disagree": 3, "too_close_to_tell": 42}, "mean_difference": -0.00565, "mean_absolute_difference_as_percent_of_the_mean_size": 30.5, "mean_absolute_difference_in_changes_between_members_as_percent_of_their_mean_size": 28.5}}}]}